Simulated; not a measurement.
{"title": "Ordered monolayers of R–OH (R = octadecyl) on bare tetragonal SrTiO₃(001), SrO-ended", "method": "Plane-wave PAW DFT in VASP 6.6.1, at 0 K with no vibrations. rev-vdW-DF2 relaxed the structures, and r²SCAN+rVV10, optB88-vdW and BEEF-vdW are single points on those. The three vdW-DFs use VASP's recommended PAW datasets at 500 eV, and r²SCAN+rVV10 harder ones at 600 eV. The single points have real-space projectors, a dipole correction and on a metal a finer mesh of k-points than the relaxations. Smearing is Gaussian, of 0.15 eV on a metal and otherwise 0.03, and energies are extrapolated to none. At each density, rigid molecules with extended chains were packed from random starts, the learned potential PET-MAD-S with D3 relaxed and varied the best of those, and DFT relaxed the lowest few. The free molecule is the lowest of up to four conformers, with its chain extended. A second search on the potential began from the lowest arrangements of the heads and their protons that it had found with ethyl tails.", "known_errors": "This kind of calculation missed our marks against measured monolayers, each of which was compared at its measured density, or else at the one with the lowest energy per molecule. For 33 layers the change of work function was off by 0.5 to 0.6 eV (69 to 87%, by the functional), mostly too negative, which is about as poor as guessing one value. Only 8 of those were measured from a clean face, and there rev-vdW-DF2 was off by 0.4 eV (56%). The tilts of 22 were off by 23° (109%), mostly too large. The thicknesses of 13 were off by 18%, and the densities of 18 by 19%, both mostly too small. The energies are unchecked. A second, harder search of 55 random layers found a packing over 0.1 eV lower for 3 of them, by up to 0.3 eV (16%). It moved their changes of work function, which depend strongly on the packing, by about 0.14 eV (12%) on average, and by up to 1.6 eV. Finer k-points moved 16 layers' energies by at most 0.02 eV (0.3% on average). The layer is a perfect crystal with at most three molecules in its cell, on a flat face. So small a cell can space the heads unevenly, which overstates a layer's crowding. A real layer has disordered chains, domains and pinholes, and may rebuild the face, as thiolates do on Cu, Ag and Au by binding adatoms. The search started from the stated form of the head, with acidic protons free to move, so another form may be lower. No barrier to forming the layer, or to its falling apart, was calculated. The energies leave out the entropy that a gas loses on binding, and any solvent, so they don't by themselves say which density forms. ", "face": {"name": "bare tetragonal SrTiO₃(001), SrO-ended", "made": "The slab was cut from the bulk crystal, with 5 planes, of which the lowest 2 are held. Its back is bare and relaxed. It keeps the lattice constants of r²SCAN+rVV10, and was relaxed again in each layer's own cell.", "caveat": "This slab is the plain cut of the crystal's low-temperature form, and leaves out any reconstruction of the real face.", "known_error": "This slab is thin: with four more planes, one layer's change of work function grew by 0.29 eV (12%), and the energy moved by at most 0.05 eV (4%). "}, "molecule": {"formula": "C₁₈H₃₈O", "smiles": "OCCCCCCCCCCCCCCCCCC", "R": "octadecyl"}, "equation": "R–OH → RO* + H*", "notation": "* marks what is on the face, and a negative energy is downhill from the clean face and the gas. The H* is on one of the face's anions. A tilt is from the face's normal, and the thickness runs from the clean face's highest atom to each molecule's highest, both other than H, and is averaged over the cell's molecules. The change of work function is that of the vacuum level over the face, against that under the slab. It leaves out band bending.", "layers": [{"molecules_per_nm²": 4.95, "area_per_molecule_Å²": 20.2, "molecules_in_the_cell": 3, "k_points": "3×2", "energy_of_the_equation_per_molecule_eV": {"rev-vdW-DF2": -2.68, "r²SCAN+rVV10": -2.81, "optB88-vdW": -3.39, "BEEF-vdW": -2.2}, "energy_per_area_in_rev-vdW-DF2_eV_per_nm²": -13.3, "change_of_work_function_eV": {"rev-vdW-DF2": 1.78, "r²SCAN+rVV10": 2.01, "optB88-vdW": 1.82, "BEEF-vdW": 1.93}, "tilt_of_each_tail_degrees": [31, 31, 31], "thickness_Å": 21.3, "gauche_bonds_within_the_cell's_tails": 0, "each_molecule's_bonds_to_the_face_Å": ["O–Sr 2.48, O–Sr 2.64", "O–Sr 2.41, O–Sr 2.59", "O–Sr 2.57, O–Sr 2.60"], "packings_relaxed_with_the_potential": 476, "DFT's_other_packings_above_it_eV_per_molecule": [0.04, 0.09]}, {"molecules_per_nm²": 3.3, "area_per_molecule_Å²": 30.3, "molecules_in_the_cell": 1, "k_points": "3×3", "energy_of_the_equation_per_molecule_eV": {"rev-vdW-DF2": -2.75, "r²SCAN+rVV10": -2.88, "optB88-vdW": -3.43, "BEEF-vdW": -2.28}, "energy_per_area_in_rev-vdW-DF2_eV_per_nm²": -9.1, "change_of_work_function_eV": {"rev-vdW-DF2": 1.18, "r²SCAN+rVV10": 1.34, "optB88-vdW": 1.2, "BEEF-vdW": 1.26}, "tilt_of_each_tail_degrees": [55], "thickness_Å": 14.9, "gauche_bonds_within_the_cell's_tails": 0, "each_molecule's_bonds_to_the_face_Å": ["O–Sr 2.55, O–Sr 2.64"], "packings_relaxed_with_the_potential": 216, "DFT's_other_packings_above_it_eV_per_molecule": [0.01, 0.04]}], "between_the_densities": {"molecules_per_nm²_with_the_lowest_energy_per_molecule": {"rev-vdW-DF2": 3.3, "r²SCAN+rVV10": 3.3, "optB88-vdW": 3.3, "BEEF-vdW": 3.3}, "one_density_is_within_0.05_eV_of_the_lowest_in_every_method": true, "energy_of_each_added_molecule_eV": {"from 3.30 to 4.95 per nm²": {"rev-vdW-DF2": -2.6, "r²SCAN+rVV10": -2.7, "optB88-vdW": -3.3, "BEEF-vdW": -2.0}}, "note": "An added molecule's energy is a small difference between two layers, which magnifies their errors several times."}, "structure_of_one_layer": {"molecules_per_nm²": 4.95, "cell_Å": [[5.502, 0.0, 0.0], [0.0, 11.005, 0.0], [0.0, 0.0, 54.0]], "atoms_Å": ["Sr 2.75 0.00 1.19 held", "Sr 5.50 2.75 1.19 held", "O 5.50 0.00 1.00 held", "O 2.75 2.75 1.00 held", "Ti 2.75 2.75 2.92 held", "Ti 5.50 0.00 2.92 held", "O 1.31 1.44 2.95 held", "O 4.19 4.06 2.96 held", "O 4.06 1.31 2.96 held", "O 1.44 4.19 2.95 held", "Sr 5.50 2.76 4.94", "Sr 2.75 -0.04 4.97", "O 2.71 2.81 4.95", "O 0.02 -0.01 4.93", "Ti 5.51 0.06 6.84", "Ti 2.76 2.81 6.89", "O 4.32 3.94 6.82", "O 1.28 1.52 6.86", "O 1.56 4.25 7.18", "O 4.02 1.23 6.85", "Sr 2.78 -0.03 8.81", "Sr 5.54 2.82 8.84", "O 5.78 0.21 8.95", "O 3.04 2.46 8.91", "Sr 2.75 5.50 1.19 held", "Sr 5.50 8.26 1.19 held", "O 5.50 5.50 1.00 held", "O 2.75 8.25 1.00 held", "Ti 2.75 8.26 2.92 held", "Ti 5.50 5.50 2.92 held", "O 1.31 6.94 2.95 held", "O 4.19 9.57 2.96 held", "O 4.06 6.82 2.96 held", "O 1.44 9.69 2.95 held", "Sr 5.49 8.26 5.01", "Sr 2.71 5.54 4.98", "O 2.71 8.25 4.93", "O 0.08 5.48 4.98", "Ti 5.41 5.55 6.93", "Ti 2.72 8.27 7.02", "O 4.26 9.55 6.96", "O 1.19 6.97 7.08", "O 1.47 9.74 6.91", "O 3.97 6.73 6.83", "Sr 2.53 5.73 9.11", "Sr 5.43 8.47 9.01", "O 5.06 5.34 8.95", "O 2.82 8.26 8.84", "O 4.27 10.20 10.63", "C 4.24 10.21 12.04", "C 5.25 11.18 12.66", "C 5.30 11.05 14.19", "C 6.34 11.94 14.87", "C 6.43 11.69 16.37", "C 7.49 12.53 17.07", "C 7.59 12.24 18.57", "C 8.67 13.07 19.28", "C 8.77 12.77 20.78", "C 9.85 13.60 21.48", "C 9.96 13.30 22.98", "C 11.04 14.13 23.68", "C 11.15 13.84 25.17", "C 12.24 14.66 25.87", "C 12.35 14.36 27.37", "C 13.43 15.19 28.07", "C 13.55 14.89 29.56", "C 14.64 15.72 30.25", "H 4.45 9.19 12.44", "H 3.23 10.47 12.42", "H 6.26 10.97 12.24", "H 4.99 12.22 12.37", "H 5.50 9.99 14.45", "H 4.30 11.28 14.61", "H 7.33 11.75 14.41", "H 6.12 13.00 14.67", "H 6.63 10.62 16.55", "H 5.44 11.89 16.83", "H 8.48 12.34 16.60", "H 7.28 13.60 16.92", "H 6.61 12.43 19.05", "H 7.80 11.16 18.73", "H 8.46 14.15 19.13", "H 9.65 12.88 18.80", "H 8.98 11.70 20.93", "H 7.79 12.96 21.26", "H 10.83 13.41 21.00", "H 9.65 14.68 21.33", "H 10.17 12.22 23.13", "H 8.98 13.49 23.46", "H 12.02 13.94 23.19", "H 10.83 15.21 23.53", "H 10.18 14.03 25.66", "H 11.36 12.76 25.32", "H 12.03 15.74 25.72", "H 13.21 14.47 25.38", "H 11.37 14.55 27.85", "H 12.56 13.28 27.51", "H 14.41 15.00 27.58", "H 13.22 16.27 27.92", "H 12.58 15.07 30.05", "H 13.76 13.81 29.70", "H 15.62 15.54 29.78", "H 14.73 15.47 31.32", "H 14.42 16.79 30.17", "O 6.22 6.85 10.60", "C 6.10 6.73 12.00", "C 7.11 7.61 12.73", "C 7.12 7.42 14.24", "C 8.17 8.27 14.95", "C 8.25 8.02 16.45", "C 9.33 8.85 17.14", "C 9.44 8.58 18.64", "C 10.52 9.41 19.33", "C 10.64 9.12 20.83", "C 11.72 9.95 21.52", "C 11.84 9.66 23.02", "C 12.91 10.48 23.72", "C 13.03 10.19 25.21", "C 14.10 11.01 25.92", "C 14.21 10.71 27.41", "C 15.28 11.53 28.12", "C 15.39 11.23 29.62", "C 16.46 12.06 30.32", "H 6.25 5.67 12.32", "H 5.07 7.01 12.34", "H 8.12 7.40 12.32", "H 6.91 8.67 12.48", "H 7.30 6.35 14.47", "H 6.12 7.64 14.65", "H 9.16 8.06 14.50", "H 7.97 9.34 14.76", "H 8.44 6.94 16.64", "H 7.26 8.23 16.92", "H 10.31 8.65 16.66", "H 9.12 9.93 16.98", "H 8.46 8.77 19.13", "H 9.64 7.50 18.80", "H 10.31 10.48 19.18", "H 11.50 9.22 18.84", "H 10.85 8.04 20.98", "H 9.66 9.31 21.32", "H 12.69 9.76 21.03", "H 11.51 11.03 21.37", "H 12.04 8.58 23.16", "H 10.86 9.84 23.50", "H 13.89 10.30 23.23", "H 12.70 11.56 23.57", "H 12.05 10.37 25.70", "H 13.23 9.11 25.36", "H 13.90 12.09 25.77", "H 15.08 10.83 25.43", "H 13.23 10.89 27.89", "H 14.41 9.63 27.55", "H 16.26 11.35 27.64", "H 15.08 12.61 27.98", "H 14.41 11.41 30.10", "H 15.59 10.15 29.76", "H 17.45 11.88 29.87", "H 16.54 11.81 31.39", "H 16.26 13.13 30.24", "O 1.73 3.77 10.58", "C 2.03 3.33 11.89", "C 3.19 4.08 12.55", "C 3.37 3.74 14.03", "C 4.43 4.59 14.75", "C 4.54 4.30 16.25", "C 5.60 5.14 16.96", "C 5.70 4.86 18.46", "C 6.77 5.69 19.17", "C 6.88 5.41 20.67", "C 7.96 6.23 21.37", "C 8.08 5.94 22.87", "C 9.16 6.77 23.57", "C 9.28 6.48 25.06", "C 10.35 7.31 25.76", "C 10.47 7.01 27.26", "C 11.55 7.84 27.97", "C 11.66 7.53 29.46", "C 12.75 8.35 30.15", "H 2.27 2.23 11.90", "H 1.13 3.44 12.55", "H 4.13 3.88 11.99", "H 3.00 5.17 12.45", "H 3.62 2.67 14.14", "H 2.40 3.88 14.55", "H 5.42 4.42 14.27", "H 4.21 5.66 14.59", "H 4.76 3.22 16.40", "H 3.55 4.47 16.72", "H 6.58 4.96 16.49", "H 5.38 6.22 16.80", "H 4.71 5.05 18.94", "H 5.90 3.78 18.62", "H 6.57 6.77 19.01", "H 7.75 5.50 18.69", "H 7.08 4.33 20.83", "H 5.90 5.60 21.15", "H 8.94 6.04 20.88", "H 7.76 7.31 21.22", "H 8.28 4.87 23.02", "H 7.10 6.13 23.36", "H 10.14 6.58 23.08", "H 8.95 7.85 23.41", "H 8.30 6.67 25.55", "H 9.48 5.41 25.22", "H 10.15 8.39 25.62", "H 11.33 7.13 25.28", "H 9.49 7.20 27.74", "H 10.68 5.94 27.40", "H 12.52 7.66 27.48", "H 11.34 8.92 27.82", "H 10.69 7.72 29.95", "H 11.87 6.45 29.60", "H 13.73 8.17 29.69", "H 12.83 8.11 31.22", "H 12.54 9.43 30.07", "H 5.48 5.84 9.75", "H 2.56 3.00 9.67", "H 5.24 -0.08 9.80"]}, "run_times": ["rev-vdW-DF2 relaxation of a molecule in VASP, with the learned potential PET-MAD-S choosing the steps, 2 runs (57 atoms): 377 to 434 s each on 32 vCPUs (AMD EPYC).", "single points of a molecule in VASP, in rev-vdW-DF2, optB88-vdW, BEEF-vdW (57 atoms): 462 s on 32 vCPUs (AMD EPYC).", "single points of a molecule in VASP, in r²SCAN+rVV10 (57 atoms): 810 s on 32 vCPUs (AMD EPYC).", "search over packings with the learned potential PET-MAD-S and D3, 6 runs (75 to 219 atoms): 558 to 2,738 s each on 32 vCPUs (AMD EPYC, Intel Xeon).", "rev-vdW-DF2 relaxation in VASP, with the learned potential PET-MAD-S choosing the steps, 6 runs (81 to 219 atoms): 514 to 3,533 s each on 32 vCPUs (AMD EPYC).", "rev-vdW-DF2 relaxation in VASP, with the learned potential PET-MAD-S choosing the steps, 4 runs (24 to 48 atoms): 428 to 1,622 s each on 16 vCPUs (AMD EPYC, Intel Xeon).", "single points in VASP, in rev-vdW-DF2, optB88-vdW, BEEF-vdW, 2 runs (81 to 219 atoms): 598 to 1,633 s each on 32 vCPUs (AMD EPYC).", "single points in VASP, in r²SCAN+rVV10, 4 runs (24 to 219 atoms): 521 to 2,931 s each on 32 vCPUs (AMD EPYC).", "single points in VASP, in rev-vdW-DF2, with spin, 2 runs (81 to 219 atoms): 433 to 2,014 s each on 32 vCPUs (AMD EPYC).", "single points in VASP, in rev-vdW-DF2, optB88-vdW, BEEF-vdW, 2 runs (24 to 48 atoms): 614 to 2,012 s each on 16 vCPUs (AMD EPYC, Intel Xeon).", "search over packings with the learned potential PET-MAD-S and D3, 6 runs (33 to 81 atoms): 133 to 749 s each on 16 vCPUs (AMD EPYC, Intel Xeon)."]}